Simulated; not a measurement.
{"material": "Cmc2₁ Rb₂S₃(100) on Pca2₁ ZrO₂(110)", "family": "junctions of semiconductors and insulators", "design": {"substrate": "ZrO2 Pca2_1", "film": "Rb2S3", "fit": 1}, "method": "One abrupt interface between two stoichiometric slabs in vacuum, at 0 K, with the film strained to the substrate. Indices are on the axes of each space group's standard setting. Each crystal was relaxed beforehand in r²SCAN+rVV10 in VASP. The learned potential PET-MAD ranked its faces and endings, and with D3 chose the arrangement, and but for magnetic metals and some other magnets set the film's thinning and inner displacements and each slab's far face, which DFT holds as they are. r²SCAN+rVV10 in our DFT code (PAW, 480 eV, dipole correction) relaxed up to 6 Å on each side of the interface, and the same atoms of each slab alone, for up to three pairs of endings. The values are those of the pair with the highest work of separation less the cost of its two cuts, which is the potential's less what the bare slabs gain in DFT. Band edges are those of the unstrained bulk crystals in HSE06, plus any spin–orbit shift from r²SCAN in VASP, lined up by the atoms' potentials in each slab's middle, and followed to the interface along any field there.", "check_against_measurements": {"summary": "The valence offsets were compared with published measurements on 103 pairs, whatever face was measured, and the conduction offsets on 40, many of them derived from measured gaps. They were 0.91 and 0.93 eV off (root mean square). Half of the valence offsets were within 0.38 eV, but 19 missed by over 1 eV, and the worst by 3.9 eV. Sorted afterwards, those with a face that is said to be made neutral by a partly filled plane, or with a warning of a field, did no better than predicting no change, and those with a gap of over 6 eV were about 1.2 eV off. The work and the dipole are unchecked. About a fifth of the library was added after this comparison: most of its magnets, ordered alloys and semimetals, every crystal of over 24 atoms, and those with Pr, Nd or a noble gas.", "properties": {"valence offset": {"bar": "missed, with a mean error in a change of 0.92 eV, against a bar of 0.35 and 1.76 for predicting no change", "least_change_taken_as_resolved": "0.95 eV"}, "conduction offset": {"bar": "missed, with a mean error in a change of 0.70 eV, against a bar of 0.35 and 1.42 for predicting no change", "least_change_taken_as_resolved": "0.95 eV"}}}, "warnings": ["Nothing tests how far the two crystals would react in time, or whether this interface could be grown. Other faces, endings or oxygen contents can give very different values."], "caution": "Some of these results are doubtful; see the notes after them.", "substrate": {"formula": "ZrO2", "space_group": "Pca2_1", "lattice_lengths_A": [5.272, 5.064, 5.085], "face": "(110)", "cells_in_the_ending": 1, "outer_planes_before_relaxing": "ZrO₃, Zr at 0.4 Å, O at 0.9 Å, O at 1.3 Å", "on_the_relaxed_bare_face": "each element's outermost atom lies at a depth of 0.0 Å for O and 0.4 Å for Zr", "hse06_gap_eV": 5.5, "r2scan_rvv10_gap_without_spin_orbit_coupling_eV": 4.39, "spin_orbit_coupling_included": true, "bare_ionisation_energy_eV": 6.95, "bare_electron_affinity_eV": 1.45}, "film": {"formula": "Rb2S3", "space_group": "Cmc2_1", "lattice_lengths_A": [7.463, 10.368, 7.638], "face": "(100)", "cells_in_the_ending": 1, "outer_planes_before_relaxing": "S₂, Rb₄S₂ at 1.7 Å", "on_the_relaxed_bare_face": "each element's outermost atom lies at a depth of 0.0 Å for S and 1.3 Å for Rb", "note": "The lattice lengths are the unstrained crystal's, and the bare levels the strained film's.", "hse06_gap_eV": 2.4, "r2scan_rvv10_gap_without_spin_orbit_coupling_eV": 1.59, "spin_orbit_coupling_included": true, "bare_ionisation_energy_eV": 5.24, "bare_electron_affinity_eV": 2.85}, "fit": "1 cell of Rb₂S₃(100) on 2 of ZrO₂(110), with [001] along [1-10], in 74.3 Å² and 170 atoms; the film is strained by −1.9% and −4.3% in the plane and +2.4% along its normal", "values": {"valence_offset_eV": 2.86, "conduction_offset_eV": -0.25, "work_of_separation_J_per_m2": 0.74, "shortest_distance_across_A": 2.62, "interface_dipole_eV": 1.15, "alignment": "straddling (type I), with the lower conduction edge in Rb₂S₃ and the higher valence edge in Rb₂S₃"}, "standard_errors": {}, "definitions": {"valence_offset_eV": "The film's valence edge less the substrate's.", "conduction_offset_eV": "The film's conduction edge less the substrate's.", "work_of_separation_J_per_m2": "The energy to part the interface into two relaxed slabs, with the film still strained.", "shortest_distance_across_A": "The shortest distance between an atom of the substrate and one of the film.", "interface_dipole_eV": "How far joining raises the film's levels against the substrate's, from where a common vacuum level puts them."}, "search": ["the learned potential PET-MAD, with D3's dispersion, relaxed 32 placings of 2 pairs of endings, and has a work of separation of 0.85 J/m² for this one", "ZrO₂ ends, before relaxing and in one cell of its face, in ZrO₃, Zr at 0.4 Å, O at 0.9 Å, O at 1.3 Å", "Rb₂S₃ ends, before relaxing and in one cell of its face, in S₂, Rb₄S₂ at 1.7 Å"], "other_endings": ["in the same DFT with ZrO₂ ending in O, Zr₂O at 0.6 Å, O₂ at 0.9 Å, ZrO₃ at 2.4 Å, which ranks 0.09 J/m² behind: valence offset +2.95 eV, conduction offset −0.15 eV, dipole +1.14 eV and work of separation 0.80 J/m², with a bare ionisation energy of 7.05 eV for ZrO₂ and S–Zr nearest across (its joined cell's furthest atom, of O, moved 2.45 Å; less sure, for a rearranged joined cell and the start of a reaction or of mixing)"], "bonding": "shortest distance across 2.62 Å (S–Zr, the film's atom first); contacts within 1.17 times their covalent radii and 0.7 Å of both atoms' shortest: S–Zr 2.7 per nm² at 2.62–2.66 Å, Rb–O 9.4 per nm² at 2.71–3.27 Å", "structure": {"cell_A": [[0.0, 7.31, 0.0], [-10.171, 0.0, 0.0], [0.0, 0.0, 50.4]], "symbols": "O O O Zr Zr O O Zr Zr O O O O O O Zr Zr O O Zr Zr O O O O O O Zr Zr O O Zr Zr O O O O O O Zr Zr O O Zr Zr O O O O O O Zr Zr O O Zr Zr O O O O O O Zr Zr O O Zr Zr O O O O O O Zr Zr O O Zr Zr O O O O O O Zr Zr O O Zr Zr O O O O O O Zr Zr O O Zr Zr O O O O O O Zr Zr O O Zr Zr O O O S S Rb Rb Rb Rb S S S S S S Rb Rb Rb Rb S S S S S S Rb Rb Rb Rb S S S S S S Rb Rb Rb Rb S S S S S S Rb Rb Rb Rb S S S S", "substrate_atoms": 120, "positions_from_the_learned_potential_A": [[-3.87, 3.36, 6.81], [-1.64, 0.46, 6.84], [-1.23, 3.26, 7.01], [-5.05, 4.95, 7.26], [-5.15, 1.58, 7.29], [-4.23, 6.87, 7.35], [-1.77, 5.37, 8.17], [-2.53, 3.38, 8.59], [-2.52, 7.21, 8.6], [-3.81, 1.69, 8.92], [-4.31, 4.56, 9.03], [-1.24, 1.62, 9.04], [-3.82, 6.86, 10.41], [-1.82, 3.97, 10.46], [-1.27, 6.76, 10.57], [-5.06, 1.26, 10.72], [-5.1, 5.09, 10.87], [-4.37, 3.1, 11.32], [-1.83, 1.59, 11.78], [-2.53, 6.93, 12.29], [-2.53, 3.4, 12.41], [-3.81, 5.25, 12.54], [-4.38, 0.7, 12.63], [-1.27, 5.11, 12.67], [-3.81, 3.08, 14.08], [-1.83, 0.18, 14.12], [-1.27, 2.94, 14.21], [-5.08, 4.8, 14.34], [-5.08, 1.26, 14.46], [-4.38, 6.6, 14.98], [-1.83, 5.1, 15.43], [-2.53, 3.13, 15.94], [-2.53, 6.9, 16.06], [-3.81, 1.45, 16.19], [-4.38, 4.2, 16.29], [-1.27, 1.31, 16.32], [-3.81, 6.58, 17.74], [-1.83, 3.69, 17.77], [-1.27, 6.45, 17.86], [-5.08, 0.99, 17.99], [-5.08, 4.77, 18.12], [-4.38, 2.8, 18.63], [-1.81, 1.3, 19.11], [-2.55, 6.6, 19.52], [-2.52, 3.11, 19.7], [-3.82, 4.95, 19.84], [-4.34, 0.42, 19.94], [-1.28, 4.81, 20.03], [-3.8, 2.79, 21.37], [-1.78, 7.12, 21.37], [-1.28, 2.7, 21.58], [-5.07, 4.49, 21.72], [-5.08, 1.02, 21.76], [-4.36, 6.32, 22.25], [-1.69, 4.86, 23.19], [-2.64, 2.82, 23.24], [-2.54, 6.76, 23.14], [-3.8, 1.13, 23.38], [-4.28, 3.92, 23.58], [-1.27, 0.93, 23.61], [-8.96, 3.36, 6.81], [-6.73, 0.46, 6.84], [-6.32, 3.26, 7.01], [-10.13, 4.95, 7.26], [-0.07, 1.58, 7.29], [-9.32, 6.87, 7.35], [-6.86, 5.37, 8.17], [-7.62, 3.38, 8.59], [-7.6, 7.21, 8.6], [-8.89, 1.69, 8.92], [-9.4, 4.56, 9.03], [-6.33, 1.62, 9.04], [-8.91, 6.86, 10.41], [-6.91, 3.97, 10.46], [-6.36, 6.76, 10.57], [-10.14, 1.26, 10.72], [-0.02, 5.09, 10.87], [-9.46, 3.1, 11.32], [-6.92, 1.59, 11.78], [-7.62, 6.93, 12.29], [-7.62, 3.4, 12.41], [-8.9, 5.25, 12.54], [-9.46, 0.7, 12.63], [-6.36, 5.11, 12.67], [-8.9, 3.08, 14.08], [-6.92, 0.18, 14.12], [-6.36, 2.94, 14.21], [-10.16, 4.8, 14.34], [-10.16, 1.26, 14.46], [-9.46, 6.6, 14.98], [-6.92, 5.1, 15.43], [-7.62, 3.13, 15.94], [-7.62, 6.9, 16.06], [-8.9, 1.45, 16.19], [-9.46, 4.2, 16.29], [-6.36, 1.31, 16.32], [-8.9, 6.58, 17.74], [-6.92, 3.69, 17.77], [-6.36, 6.45, 17.86], [-10.16, 0.99, 17.99], [-10.16, 4.77, 18.12], [-9.46, 2.8, 18.63], [-6.92, 1.29, 19.06], [-7.64, 6.62, 19.54], [-7.61, 3.13, 19.66], [-8.91, 4.95, 19.85], [-9.45, 0.41, 19.96], [-6.36, 4.84, 19.97], [-8.89, 2.79, 21.36], [-6.84, 7.16, 21.36], [-6.35, 2.69, 21.41], [-10.15, 4.48, 21.8], [-0.01, 1.0, 21.81], [-9.42, 6.3, 22.3], [-6.83, 4.8, 22.88], [-7.66, 2.83, 23.06], [-7.6, 6.74, 23.17], [-8.86, 1.14, 23.38], [-9.32, 3.86, 23.61], [-6.43, 1.13, 23.55], [-7.11, 4.21, 43.59], [-2.74, 0.56, 43.59], [-0.45, 1.85, 41.73], [-9.42, 5.51, 41.74], [-4.02, 3.5, 42.29], [-5.85, 7.15, 42.29], [-2.64, 6.76, 41.85], [-7.24, 3.11, 41.85], [-3.3, 0.66, 40.27], [-6.57, 4.31, 40.27], [-1.64, 4.27, 39.83], [-8.23, 0.61, 39.83], [-5.61, 1.79, 38.14], [-4.25, 5.43, 38.14], [-8.97, 3.45, 38.13], [-0.92, 7.1, 38.14], [-7.89, 6.74, 38.14], [-1.99, 3.1, 38.13], [-8.35, 0.59, 36.46], [-1.53, 4.26, 36.46], [-6.62, 4.26, 35.99], [-3.27, 0.59, 35.99], [-0.53, 1.79, 34.32], [-9.34, 5.43, 34.32], [-3.88, 3.45, 34.31], [-6.0, 7.1, 34.32], [-2.8, 6.74, 34.32], [-7.07, 3.1, 34.31], [-3.26, 0.59, 32.64], [-6.62, 4.26, 32.64], [-1.53, 4.26, 32.17], [-8.35, 0.59, 32.17], [-5.54, 1.77, 30.43], [-4.34, 5.42, 30.45], [-9.0, 3.48, 30.31], [-0.87, 7.16, 30.31], [-7.81, 6.72, 30.54], [-2.05, 3.11, 30.51], [-8.12, 0.54, 28.85], [-1.7, 4.27, 28.85], [-6.59, 3.94, 28.05], [-3.36, 0.3, 28.12], [-0.31, 5.18, 25.83], [-9.53, 1.62, 26.04], [-4.36, 5.11, 26.13], [-5.38, 1.57, 25.98], [-2.36, 0.57, 26.36], [-7.45, 4.24, 26.22], [-2.38, 2.61, 25.91], [-7.39, 6.28, 25.76]], "relaxed_positions_A": [[-3.87, 3.36, 6.81], [-1.64, 0.46, 6.84], [-1.23, 3.26, 7.01], [-5.05, 4.95, 7.26], [-5.15, 1.58, 7.29], [-4.23, 6.87, 7.35], [-1.77, 5.37, 8.17], [-2.53, 3.38, 8.59], [-2.52, 7.21, 8.6], [-3.81, 1.69, 8.92], [-4.31, 4.56, 9.03], [-1.24, 1.62, 9.04], [-3.82, 6.86, 10.41], [-1.82, 3.97, 10.46], [-1.27, 6.76, 10.57], [-5.06, 1.26, 10.72], [-5.1, 5.09, 10.87], [-4.37, 3.1, 11.32], [-1.83, 1.59, 11.78], [-2.53, 6.93, 12.29], [-2.53, 3.4, 12.41], [-3.81, 5.25, 12.54], [-4.38, 0.7, 12.63], [-1.27, 5.11, 12.67], [-3.81, 3.08, 14.08], [-1.83, 0.18, 14.12], [-1.27, 2.94, 14.21], [-5.08, 4.8, 14.34], [-5.08, 1.26, 14.46], [-4.38, 6.6, 14.98], [-1.83, 5.1, 15.43], [-2.53, 3.13, 15.94], [-2.53, 6.9, 16.06], [-3.81, 1.45, 16.19], [-4.38, 4.2, 16.29], [-1.27, 1.31, 16.32], [-3.81, 6.58, 17.74], [-1.83, 3.69, 17.77], [-1.27, 6.45, 17.86], [-5.08, 0.99, 17.99], [-5.08, 4.77, 18.12], [-4.38, 2.8, 18.63], [-1.81, 1.3, 19.1], [-2.55, 6.61, 19.54], [-2.52, 3.11, 19.71], [-3.81, 4.95, 19.83], [-4.34, 0.42, 19.94], [-1.28, 4.81, 20.02], [-3.81, 2.79, 21.37], [-1.77, 7.1, 21.37], [-1.29, 2.7, 21.58], [-5.07, 4.5, 21.72], [-5.08, 1.01, 21.78], [-4.35, 6.33, 22.24], [-1.68, 4.84, 23.18], [-2.64, 2.82, 23.24], [-2.54, 6.74, 23.15], [-3.8, 1.12, 23.38], [-4.26, 3.95, 23.57], [-1.28, 0.92, 23.59], [-8.96, 3.36, 6.81], [-6.73, 0.46, 6.84], [-6.32, 3.26, 7.01], [-10.13, 4.95, 7.26], [-0.07, 1.58, 7.29], [-9.32, 6.87, 7.35], [-6.86, 5.37, 8.17], [-7.62, 3.38, 8.59], [-7.6, 7.21, 8.6], [-8.89, 1.69, 8.92], [-9.4, 4.56, 9.03], [-6.33, 1.62, 9.04], [-8.91, 6.86, 10.41], [-6.91, 3.97, 10.46], [-6.36, 6.76, 10.57], [-10.14, 1.26, 10.72], [-0.02, 5.09, 10.87], [-9.46, 3.1, 11.32], [-6.92, 1.59, 11.78], [-7.62, 6.93, 12.29], [-7.62, 3.4, 12.41], [-8.9, 5.25, 12.54], [-9.46, 0.7, 12.63], [-6.36, 5.11, 12.67], [-8.9, 3.08, 14.08], [-6.92, 0.18, 14.12], [-6.36, 2.94, 14.21], [-10.16, 4.8, 14.34], [-10.16, 1.26, 14.46], [-9.46, 6.6, 14.98], [-6.92, 5.1, 15.43], [-7.62, 3.13, 15.94], [-7.62, 6.9, 16.06], [-8.9, 1.45, 16.19], [-9.46, 4.2, 16.29], [-6.36, 1.31, 16.32], [-8.9, 6.58, 17.74], [-6.92, 3.69, 17.77], [-6.36, 6.45, 17.86], [-10.16, 0.99, 17.99], [-10.16, 4.77, 18.12], [-9.46, 2.8, 18.63], [-6.92, 1.3, 19.06], [-7.64, 6.62, 19.56], [-7.61, 3.13, 19.67], [-8.91, 4.95, 19.84], [-9.45, 0.42, 19.96], [-6.36, 4.84, 19.97], [-8.9, 2.8, 21.37], [-6.84, 7.16, 21.36], [-6.36, 2.68, 21.42], [-10.16, 4.48, 21.81], [-0.01, 1.0, 21.83], [-9.41, 6.31, 22.29], [-6.83, 4.8, 22.88], [-7.67, 2.84, 23.08], [-7.6, 6.74, 23.19], [-8.86, 1.14, 23.39], [-9.32, 3.87, 23.62], [-6.42, 1.12, 23.57], [-7.06, 4.21, 43.57], [-2.69, 0.56, 43.57], [-0.4, 1.85, 41.71], [-9.37, 5.51, 41.72], [-3.97, 3.5, 42.27], [-5.81, 7.16, 42.27], [-2.59, 6.77, 41.83], [-7.19, 3.11, 41.83], [-3.25, 0.66, 40.26], [-6.53, 4.32, 40.26], [-1.59, 4.28, 39.81], [-8.18, 0.62, 39.81], [-5.57, 1.79, 38.12], [-4.2, 5.44, 38.12], [-8.92, 3.46, 38.12], [-0.87, 7.1, 38.12], [-7.84, 6.75, 38.12], [-1.94, 3.1, 38.12], [-8.3, 0.6, 36.45], [-1.48, 4.26, 36.44], [-6.57, 4.26, 35.97], [-3.22, 0.6, 35.97], [-0.48, 1.79, 34.3], [-9.29, 5.44, 34.3], [-3.84, 3.46, 34.3], [-5.95, 7.1, 34.3], [-2.75, 6.75, 34.3], [-7.02, 3.1, 34.29], [-3.22, 0.6, 32.63], [-6.57, 4.26, 32.62], [-1.48, 4.26, 32.15], [-8.3, 0.6, 32.15], [-5.53, 1.76, 30.49], [-4.25, 5.42, 30.5], [-8.95, 3.45, 30.36], [-0.83, 7.13, 30.34], [-7.77, 6.69, 30.54], [-1.99, 3.08, 30.5], [-8.09, 0.49, 28.83], [-1.62, 4.22, 28.82], [-6.57, 3.93, 28.05], [-3.33, 0.28, 28.1], [-0.33, 5.16, 25.88], [-9.51, 1.6, 26.14], [-4.33, 5.09, 26.17], [-5.42, 1.53, 26.05], [-2.34, 0.53, 26.34], [-7.47, 4.2, 26.23], [-2.38, 2.58, 25.88], [-7.4, 6.24, 25.75]], "largest_force_eV_per_A": 0.067}, "notes_on_the_results": {"warnings": ["The joined cell has rearranged, moving an atom of Rb in Rb₂S₃ by 3.5 Å, and another search could end elsewhere."]}, "run_times": ["structure search with the learned potential PET-MAD and D3 (170 atoms): 414 s on 16 vCPUs (Intel Xeon).", "r²SCAN+rVV10 potentials and edges of a bulk crystal in our DFT code, 2 runs (10 to 12 atoms): 8 to 9 s each on 16 vCPUs (AMD EPYC, Intel Xeon).", "HSE06 band edges of a bulk crystal in our DFT code, 2 runs (10 to 12 atoms): 8 to 13 s each on 16 vCPUs (AMD EPYC).", "r²SCAN+rVV10 relaxation of a slab in our DFT code, 5 runs (50 to 170 atoms): 28 to 1,020 s each on 16 vCPUs (AMD EPYC, Intel Xeon).", "r²SCAN+rVV10 single point of a slab in our DFT code, 5 runs (50 to 170 atoms): 41 to 199 s each on 16 vCPUs (AMD EPYC, Intel Xeon)."]}